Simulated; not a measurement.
{"formula": "CaS2O7", "space_group": "P-1", "property": "infrared spectrum", "method": {"name": "r²SCAN, from the harmonic vibrations at Γ and the Born charges", "program": "dft", "known_error": "In our tests of r²SCAN on 200 measured infrared and Raman lines of 41 crystals, half of the frequencies were within 1.6% and nine in ten within 7%, soft ones worst, but no intensity was compared with a measurement."}, "notes": ["By symmetry, the optical modes are 27Ag, seen in Raman spectra alone; and 30Au, seen in infrared spectra alone.", "Only a few kinds of bond are examined in naming a mode's motion, so it may also stretch others.", "The lines are at their harmonic, transverse frequencies. Stability away from Γ wasn't calculated. Intensities are areas, averaged over directions and for a mole of the formula as it's written. A relative one has the largest as 100, and is null where symmetry forbids the line. Only the main shares of the kinetic energy are given.", "The remaining notes are on the crystal's structure and ground state.", "The gap in r²SCAN is typically 20 to 30% too narrow, by our tests."], "values": {"infrared_active_lines": 30, "strongest_line_cm-1": 1265, "its_intensity_km_per_mol": 1368, "total_intensity_km_per_mol": 5705, "highest_polar_longitudinal_frequency_cm-1": 1357, "lines": [{"frequency_cm-1": 42, "symmetry": "Ag", "relative_intensity": null, "raman_active": true, "kinetic_energy": "O 75%, S 25%"}, {"frequency_cm-1": 52, "symmetry": "Ag", "relative_intensity": null, "raman_active": true, "kinetic_energy": "O 83%, S 17%", "motion": "turns S₂O₇ groups"}, {"frequency_cm-1": 59, "symmetry": "Au", "relative_intensity": 0, "raman_active": false, "kinetic_energy": "O 60%, S 20%, Ca 19%", "motion": "turns S₂O₇ groups"}, {"frequency_cm-1": 71, "symmetry": "Au", "relative_intensity": 0, "raman_active": false, "kinetic_energy": "O 73%, S 18%", "motion": "turns S₂O₇ groups"}, {"frequency_cm-1": 85, "symmetry": "Ag", "relative_intensity": null, "raman_active": true, "kinetic_energy": "O 73%, S 27%"}, {"frequency_cm-1": 90, "symmetry": "Au", "relative_intensity": 0, "raman_active": false, "kinetic_energy": "O 85%"}, {"frequency_cm-1": 100, "symmetry": "Au", "relative_intensity": 1, "raman_active": false, "kinetic_energy": "O 83%, Ca 15%", "motion": "turns S₂O₇ groups"}, {"frequency_cm-1": 103, "symmetry": "Ag", "relative_intensity": null, "raman_active": true, "kinetic_energy": "O 84%, S 16%"}, {"frequency_cm-1": 114, "symmetry": "Ag", "relative_intensity": null, "raman_active": true, "kinetic_energy": "O 78%, S 22%", "motion": "shifts S₂O₇ groups"}, {"frequency_cm-1": 132, "symmetry": "Au", "relative_intensity": 0, "raman_active": false, "kinetic_energy": "O 92%", "motion": "bends S₂O₇ groups"}, {"frequency_cm-1": 142, "symmetry": "Ag", "relative_intensity": null, "raman_active": true, "kinetic_energy": "O 93%", "motion": "bends S₂O₇ groups"}, {"frequency_cm-1": 170, "symmetry": "Ag", "relative_intensity": null, "raman_active": true, "kinetic_energy": "O 79%, S 21%"}, {"frequency_cm-1": 180, "symmetry": "Au", "relative_intensity": 2, "raman_active": false, "kinetic_energy": "O 66%, Ca 26%", "motion": "bends S₂O₇ groups"}, {"frequency_cm-1": 181, "symmetry": "Ag", "relative_intensity": null, "raman_active": true, "kinetic_energy": "O 82%, S 18%"}, {"frequency_cm-1": 200, "symmetry": "Au", "relative_intensity": 1, "raman_active": false, "kinetic_energy": "Ca 83%"}, {"frequency_cm-1": 212, "symmetry": "Au", "relative_intensity": 2, "raman_active": false, "kinetic_energy": "Ca 69%, O 27%"}, {"frequency_cm-1": 229, "symmetry": "Au", "relative_intensity": 12, "raman_active": false, "kinetic_energy": "Ca 71%, O 25%"}, {"frequency_cm-1": 233, "symmetry": "Ag", "relative_intensity": null, "raman_active": true, "kinetic_energy": "O 92%", "motion": "bends S₂O₇ groups"}, {"frequency_cm-1": 251, "symmetry": "Au", "relative_intensity": 12, "raman_active": false, "kinetic_energy": "Ca 62%, O 35%"}, {"frequency_cm-1": 267, "symmetry": "Au", "relative_intensity": 1, "raman_active": false, "kinetic_energy": "Ca 68%, O 30%"}, {"frequency_cm-1": 279, "symmetry": "Au", "relative_intensity": 19, "raman_active": false, "kinetic_energy": "Ca 59%, O 37%"}, {"frequency_cm-1": 316, "symmetry": "Ag", "relative_intensity": null, "raman_active": true, "kinetic_energy": "O 90%", "motion": "bends S₂O₇ groups"}, {"frequency_cm-1": 318, "symmetry": "Au", "relative_intensity": 1, "raman_active": false, "kinetic_energy": "O 86%", "motion": "bends S₂O₇ groups"}, {"frequency_cm-1": 332, "symmetry": "Ag", "relative_intensity": null, "raman_active": true, "kinetic_energy": "O 85%, S 15%", "motion": "bends S₂O₇ groups"}, {"frequency_cm-1": 338, "symmetry": "Au", "relative_intensity": 5, "raman_active": false, "kinetic_energy": "O 74%", "motion": "bends S₂O₇ groups"}, {"frequency_cm-1": 346, "symmetry": "Ag", "relative_intensity": null, "raman_active": true, "kinetic_energy": "O 88%", "motion": "bends S₂O₇ groups"}, {"frequency_cm-1": 359, "symmetry": "Au", "relative_intensity": 6, "raman_active": false, "kinetic_energy": "O 76%, Ca 16%", "motion": "bends S₂O₇ groups"}, {"frequency_cm-1": 450, "symmetry": "Au", "relative_intensity": 0, "raman_active": false, "kinetic_energy": "O 98%", "motion": "bends S₂O₇ groups"}, {"frequency_cm-1": 451, "symmetry": "Ag", "relative_intensity": null, "raman_active": true, "kinetic_energy": "O 99%", "motion": "bends S₂O₇ groups"}, {"frequency_cm-1": 501, "symmetry": "Au", "relative_intensity": 3, "raman_active": false, "kinetic_energy": "O 88%", "motion": "bends S₂O₇ groups"}, {"frequency_cm-1": 506, "symmetry": "Ag", "relative_intensity": null, "raman_active": true, "kinetic_energy": "O 91%", "motion": "bends S₂O₇ groups"}, {"frequency_cm-1": 551, "symmetry": "Ag", "relative_intensity": null, "raman_active": true, "kinetic_energy": "O 78%, S 22%", "motion": "bends S₂O₇ groups"}, {"frequency_cm-1": 553, "symmetry": "Au", "relative_intensity": 5, "raman_active": false, "kinetic_energy": "O 75%, S 23%", "motion": "bends S₂O₇ groups"}, {"frequency_cm-1": 555, "symmetry": "Ag", "relative_intensity": null, "raman_active": true, "kinetic_energy": "O 74%, S 26%", "motion": "bends S₂O₇ groups"}, {"frequency_cm-1": 559, "symmetry": "Au", "relative_intensity": 5, "raman_active": false, "kinetic_energy": "O 74%, S 24%", "motion": "bends S₂O₇ groups"}, {"frequency_cm-1": 563, "symmetry": "Ag", "relative_intensity": null, "raman_active": true, "kinetic_energy": "O 55%, S 45%", "motion": "bends S₂O₇ groups"}, {"frequency_cm-1": 573, "symmetry": "Au", "relative_intensity": 30, "raman_active": false, "kinetic_energy": "O 56%, S 41%", "motion": "bends S₂O₇ groups"}, {"frequency_cm-1": 590, "symmetry": "Ag", "relative_intensity": null, "raman_active": true, "kinetic_energy": "O 78%, S 22%", "motion": "bends S₂O₇ groups"}, {"frequency_cm-1": 593, "symmetry": "Au", "relative_intensity": 4, "raman_active": false, "kinetic_energy": "O 76%, S 22%", "motion": "bends S₂O₇ groups"}, {"frequency_cm-1": 652, "symmetry": "Ag", "relative_intensity": null, "raman_active": true, "kinetic_energy": "O 73%, S 27%", "motion": "bends S₂O₇ groups"}, {"frequency_cm-1": 653, "symmetry": "Au", "relative_intensity": 0, "raman_active": false, "kinetic_energy": "O 71%, S 28%", "motion": "bends S₂O₇ groups"}, {"frequency_cm-1": 741, "symmetry": "Au", "relative_intensity": 10, "raman_active": false, "kinetic_energy": "O 56%, S 44%", "motion": "stretches S–O"}, {"frequency_cm-1": 741, "symmetry": "Ag", "relative_intensity": null, "raman_active": true, "kinetic_energy": "O 88%", "motion": "stretches S–O antisymmetrically"}, {"frequency_cm-1": 754, "symmetry": "Au", "relative_intensity": 46, "raman_active": false, "kinetic_energy": "O 86%", "motion": "stretches S–O antisymmetrically"}, {"frequency_cm-1": 755, "symmetry": "Ag", "relative_intensity": null, "raman_active": true, "kinetic_energy": "O 58%, S 42%", "motion": "stretches S–O symmetrically"}, {"frequency_cm-1": 1070, "symmetry": "Au", "relative_intensity": 12, "raman_active": false, "kinetic_energy": "O 97%", "motion": "stretches S–O symmetrically"}, {"frequency_cm-1": 1071, "symmetry": "Ag", "relative_intensity": null, "raman_active": true, "kinetic_energy": "O 97%", "motion": "stretches S–O symmetrically"}, {"frequency_cm-1": 1124, "symmetry": "Au", "relative_intensity": 6, "raman_active": false, "kinetic_energy": "O 86%", "motion": "stretches S–O symmetrically"}, {"frequency_cm-1": 1135, "symmetry": "Ag", "relative_intensity": null, "raman_active": true, "kinetic_energy": "O 85%, S 15%", "motion": "stretches S–O symmetrically"}, {"frequency_cm-1": 1254, "symmetry": "Ag", "relative_intensity": null, "raman_active": true, "kinetic_energy": "O 56%, S 44%", "motion": "stretches S–O antisymmetrically"}, {"frequency_cm-1": 1257, "symmetry": "Au", "relative_intensity": 4, "raman_active": false, "kinetic_energy": "O 56%, S 44%", "motion": "stretches S–O antisymmetrically"}, {"frequency_cm-1": 1261, "symmetry": "Ag", "relative_intensity": null, "raman_active": true, "kinetic_energy": "O 56%, S 44%", "motion": "stretches S–O antisymmetrically"}, {"frequency_cm-1": 1265, "symmetry": "Au", "relative_intensity": 100, "raman_active": false, "kinetic_energy": "O 55%, S 45%", "motion": "stretches S–O antisymmetrically"}, {"frequency_cm-1": 1267, "symmetry": "Ag", "relative_intensity": null, "raman_active": true, "kinetic_energy": "O 56%, S 44%", "motion": "stretches S–O antisymmetrically"}, {"frequency_cm-1": 1275, "symmetry": "Au", "relative_intensity": 53, "raman_active": false, "kinetic_energy": "O 56%, S 44%", "motion": "stretches S–O antisymmetrically"}, {"frequency_cm-1": 1286, "symmetry": "Au", "relative_intensity": 73, "raman_active": false, "kinetic_energy": "O 55%, S 45%", "motion": "stretches S–O antisymmetrically"}, {"frequency_cm-1": 1352, "symmetry": "Ag", "relative_intensity": null, "raman_active": true, "kinetic_energy": "O 55%, S 45%", "motion": "stretches S–O antisymmetrically"}]}, "structure": {"cell": {"a": 5.326, "b": 7.435, "c": 9.003, "alpha": 92.86, "beta": 96.16, "gamma": 107.71}, "sites": [["Ca", "1a", 0, 0, 0], ["Ca", "1h", 0.5, 0.5, 0.5], ["S", "2i", 0.0013, 0.3589, 0.7358], ["S", "2i", 0.3476, 0.7396, 0.8136], ["O", "2i", 0.0806, 0.7938, 0.1697], ["O", "2i", 0.1459, 0.8323, 0.8194], ["O", "2i", 0.1517, 0.3217, 0.6198], ["O", "2i", 0.2071, 0.5634, 0.3162], ["O", "2i", 0.2116, 0.5225, 0.8563], ["O", "2i", 0.4251, 0.7237, 0.6654], ["O", "2i", 0.4338, 0.194, 0.0669]], "relaxed_in": "r²SCAN", "starting_structure": "a guess, made by putting other elements into another crystal's structure, and relaxing or resizing it with learned potentials"}, "ground_state": {"method": "r²SCAN", "program": "dft", "energy_above_hull_meV_per_atom": 0, "magnetic_order": "none"}, "notes_on_the_results": {"notes": ["The Born charges, as means over directions and each element's atoms, are 2.60 for Ca, 3.40 for S and −1.34 for O. A line's dipole needn't follow from the mean Born charges, since their principal values run from 1.64 to 3.17 for Ca and from −2.75 to −0.72 for O."]}, "run_times": {"this_property": ["r²SCAN DFPT Γ-point phonons, permittivity and Born charges with their ground state (20 atoms, 30 k-points, further k-points of its own for the field's response): 36 s on 16 vCPUs (AMD EPYC)."]}}